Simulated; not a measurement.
{"property": "local vibrational modes of a defect", "host": "polar orthorhombic HfO₂", "formula": "HfO2", "defect": "Ti on a site of Hf paired with an interstitial H", "symbol": "Ti_Hf–H_i", "charge": "+1", "space_group_of_the_host": "Pca2_1", "series": ["Local modes of an interstitial H paired with another defect, in polar orthorhombic HfO₂", "Local modes of Ti_Hf–H_i in polar orthorhombic HfO₂, by charge", "Local modes of Ti_Hf–H_i(+1) across hosts"], "method": "Every value is calculated by DFT, and not measured, in the plane-wave PAW program VASP 6.6.1, and is in the meta-GGA r²SCAN unless it's under another method's name. The cell has 96 sites, on the lattice of r²SCAN in our DFT code, with one mean-value k-point, a cutoff of 500 eV and the PAW files H_GW, Hf_sv_GW, O_GW_new and Ti_sv_GW. Its charge has a uniform background, and its forces no correction for that. Each run began with a rough one in PBEsol, from neutral atoms, whose mismatch in charge can set off a BRMIX warning there. The form and spin that it starts from were the lowest at this charge in HSE06, in a search of many sites, shapes and spins in our DFT code, on an earlier build, in which this charge is stable for some Fermi levels. That leaves out states whose carrier spreads into the host's bands. Such a search misses a lower form in about 4% of cases. r²SCAN relaxed that start, and moved the light atom (H#1) by ±0.02 Å along three axes. The other force constants began as the perfect supercell's in r²SCAN, with guessed springs for new bonds. Those that a local mode needs were then calculated, by further moves along it, until at least 95% of it lay along calculated moves. That analysis is by our own code. To compare methods, the screened hybrid HSE06 and the GGAs PBEsol and RPBE were each set to relax the defect in that cell, and to move it there along the highest of those modes, up to three (only the highest of a degenerate set), allowing for a small change in their shape. All keep that one lattice. Each method's own would change its values. A stretch's anharmonic levels solve Schrödinger's equation on r²SCAN's curve along that mode alone. That leaves out its coupling to bends, rotation and the neighbours' own motion, which matters most for H between two atoms or in a strong hydrogen bond. There is no dispersion term, spin–orbit coupling, temperature or zero-point expansion of the lattice.", "lab_check": "For modes of H, r²SCAN passed a check against 43 measured lines, mostly stretches, in Si, Ge, III–V and II–VI compounds and oxides. Taking the anharmonic fundamental where one is given, it was 3.3% off on average and 12% at worst, and its changes between defects in one host were 15% off, with the right sign in all 61 that were over 3%. Ten of those stretches have only a harmonic value, which was 5% too high on average. With the same anharmonic shifts, HSE06 was about 4% off (mostly too high), PBEsol 6% (mostly too low) and RPBE 3%. Over both H and heavier atoms, 45 isotope shifts were 4.6% off. Most of the measured lines were read in abstracts, reviews and tables, and no mode in a gap of the host's bands was among them.", "known_error": "In 95 defects in oxides, nitrides and other crystals with wide gaps, a cell of about twice this size changed local modes by 0.5% on average and 2.6% at most, but for one that relaxed otherwise. A 2×2×2 k-mesh changed those of about 120 defects by 0.2% on average and 3% at most. Harder PAW files at 950 eV changed 115 defects' modes by 0.5% on average and 7% at most. Moving every atom changed three defects' by at most 0.2%. A mode near a band's edge can count as local in one cell and not in another, and one can be missed if it's weakly localised, above all in a gap, or if it lies mostly on a displaced neighbour. Under 1,000 cm⁻¹ HSE06's values, which come from its forces, are now and then rough. ", "definitions": "A local mode here lies outside the perfect crystal's phonon bands (over 1% above their top, or in a gap and 2.5% clear of them), and has at least 30% of its kinetic energy on the light atoms and their neighbours. The defect's other atoms may have modes of their own, which are given apart, and only where they were calculated and lie over 2% above the bands. The point group is that of the atoms within about 3 Å of the defect, to 0.05 Å. Modes that it makes degenerate are given as one, at their mean, since the cell's shape and its k-points can split them, and can lower the point group too. Wavenumbers are harmonic unless they're called anharmonic, and are for each element's commonest isotope. Whether a mode shows in infrared absorption or Raman scattering isn't calculated. A light atom's force constants and own wavenumbers are with every other atom held, along its three principal axes, and aren't lines of a spectrum. Its quartiles are those of the wavenumbers among which its kinetic energy along that axis is shared once all atoms move. Inside the host's bands these are rough, since they rest mostly on the perfect crystal's force constants, and are no sharp lines. A small v is a vacancy.", "structure_in_r²SCAN": {"shape": "One Ti lies on a 7-fold site of Hf, with 7 O at 1.87 to 2.32 Å and 1 H at 2.29 Å. One H lies between the sites, with 1 O at 0.98 Å. Those two atoms are 2.29 Å apart.", "point_group": "C1", "atoms_Å": {"H#1": "0.000 0.000 0.000", "O#2": "-0.757 0.588 -0.190", "Ti#3": "-0.312 -0.424 -2.226", "Hf#4": "0.063 2.443 0.508", "O#5": "0.978 -1.261 -0.853"}, "largest_force_left_eV/Å": 0.006}, "electrons_in_r²SCAN": {"net_spin_μB": 0, "least_gap_within_one_spin_at_the_k_point_eV": 3.45, "energies_of_other_net_spins_above_it_unrelaxed_eV": {"2 μB": 3.66}}, "top_of_the_host's_phonon_bands_in_r²SCAN": "786 cm⁻¹, from the force constants of a perfect cell of 144 sites. Those lack the long-range field of the longest longitudinal optical waves, which may lie higher, or in a gap. Without that field a gap among the optical bands can also close, and a mode in it then isn't listed.", "local_modes": [{"r²SCAN_wavenumber_cm⁻¹": 3475, "degeneracy": 1, "lies": "342% above the host's phonon bands", "motion": "It mainly stretches O#2–H#1.", "shares_of_its_kinetic_energy": {"H#1": 0.94, "O#2": 0.06}, "moves_for_a_longest_of_1": {"H#1": "0.77 -0.59 0.23", "O#2": "-0.05 0.04 -0.01"}, "changes_of_bonds_with_those_moves": {"H#1–O#2": 1.06, "H#1–Ti#3": 0.22, "H#1–Hf#4": 0.52}, "isotopes_in_r²SCAN": [{"change": "D in place of H at H#1", "wavenumber_cm⁻¹": 2528, "shift_cm⁻¹": -947.0, "ratio_of_H's_to_D's": 1.375}, {"change": "¹⁸O in place of ¹⁶O at O#2", "wavenumber_cm⁻¹": 3464, "shift_cm⁻¹": -11.0}], "anharmonic_in_r²SCAN": {"fundamental_cm⁻¹": "not given, as the stretch pulls on the neighbours too hard for one coordinate to describe it, which makes its harmonic value rough too", "change_in_O#2–H#1_in_Å_and_energy_in_eV": ["-0.257 2.911", "-0.129 0.489", "0.000 0.000", "0.129 0.256", "0.257 0.759", "0.386 1.282", "0.515 1.736"]}, "by_method_cm⁻¹": {"r²SCAN": 3475, "HSE06": 3558, "PBEsol": 3223, "RPBE": 3378}, "methods'_range_as_%_of_their_mean": 9.8}, {"r²SCAN_wavenumber_cm⁻¹": 986, "degeneracy": 1, "lies": "25% above the host's phonon bands", "motion": "H#1 moves across its bond to O#2: a bend, or wag.", "shares_of_its_kinetic_energy": {"H#1": 0.92, "O#2": 0.05}, "moves_for_a_longest_of_1": {"H#1": "-0.49 -0.78 -0.39", "O#2": "0.03 0.05 0.01"}, "changes_of_bonds_with_those_moves": {"H#1–Ti#3": -0.6, "H#1–Hf#4": 0.86}, "isotopes_in_r²SCAN": [{"change": "D in place of H at H#1", "no_value": "It then mixes with other modes, or no longer counts as local."}, {"change": "¹⁸O in place of ¹⁶O at O#2", "wavenumber_cm⁻¹": 984, "shift_cm⁻¹": -2.5}], "by_method_cm⁻¹": {"r²SCAN": 986, "HSE06": 991, "PBEsol": 970, "RPBE": 971}, "methods'_range_as_%_of_their_mean": 2.2}, {"r²SCAN_wavenumber_cm⁻¹": 856, "degeneracy": 1, "lies": "9% above the host's phonon bands", "motion": "H#1 moves across its bond to O#2: a bend, or wag.", "shares_of_its_kinetic_energy": {"H#1": 0.88, "O#2": 0.04, "Ti#3": 0.02}, "moves_for_a_longest_of_1": {"H#1": "-0.39 -0.19 0.90", "O#2": "0.04 0.02 -0.03"}, "changes_of_bonds_with_those_moves": {"H#1–Ti#3": 0.81}, "isotopes_in_r²SCAN": [{"change": "D in place of H at H#1", "no_value": "It then mixes with other modes, or no longer counts as local."}], "by_method_cm⁻¹": {"r²SCAN": 856, "HSE06": 872, "PBEsol": 869, "RPBE": 832}, "methods'_range_as_%_of_their_mean": 4.6}], "light_atoms_in_r²SCAN": [{"atom": "H#1", "neighbours_Å": {"O#2": 0.977, "Ti#3": 2.288, "Hf#4": 2.496}, "nearest_N_O_or_F_that_it_faces": "O#5, at 1.81 Å from it and 2.62 Å from O#2, with an angle of 138° at the H", "principal_axes": [{"axis": "-0.77 0.59 -0.23", "force_constant_eV/Å²": 42.2, "own_wavenumber_cm⁻¹": 3375, "quartiles_cm⁻¹": [3470, 3470, 3470]}, {"axis": "0.49 0.78 0.39", "force_constant_eV/Å²": 3.41, "own_wavenumber_cm⁻¹": 959, "quartiles_cm⁻¹": [990, 990, 990]}, {"axis": "-0.41 -0.19 0.89", "force_constant_eV/Å²": 2.51, "own_wavenumber_cm⁻¹": 823, "quartiles_cm⁻¹": [860, 860, 860]}], "harmonic_zero_point_energy_saved_by_D_meV": 91}], "bonds_by_method_Å": {"H#1–O#2": {"r²SCAN": 0.977, "HSE06": 0.973, "PBEsol": 0.998, "RPBE": 0.984}, "H#1···O#5": {"r²SCAN": 1.81, "HSE06": 1.813, "PBEsol": 1.748, "RPBE": 1.79}}, "host_crystal": {"primitive_cell_Å": ["0.0000 5.0301 0.0000", "0.0000 0.0000 5.0588", "5.2461 0.0000 0.0000"], "supercell_matrices": {"96 sites": [[0, 0, 2], [1, 2, 0], [-2, 0, 1]]}}, "run_times": ["r²SCAN relaxation, force constants and local modes, in VASP, in the small cell (97 atoms): 4,255 s on 16 vCPUs (AMD EPYC).", "HSE06 relaxation and displacements, in VASP, in the small cell (97 atoms): 6,216 s on 32 vCPUs (Intel Xeon).", "PBEsol relaxation and displacements, in VASP, in the small cell (97 atoms): 972 s on 16 vCPUs (AMD EPYC).", "RPBE relaxation and displacements, in VASP, in the small cell (97 atoms): 1,334 s on 16 vCPUs (Intel Xeon).", "r²SCAN single point at another spin, in VASP, in the small cell (97 atoms): 381 s on 32 vCPUs (AMD EPYC)."]}